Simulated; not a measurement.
{"formula": "TaVGe", "space_group": "P-62m", "property": "plasma frequency and Fermi velocity", "method": {"name": "r²SCAN", "program": "The DFT code and BoltzTraP2 26.3.1", "known_error": "In our tests on 28 metals, its plasma frequencies missed the measured ones by 13% in the median and were mostly too high, most of all in the magnets Fe and FeSn, at 1.7 and 2.6 times the measured."}, "notes": ["BoltzTraP2 interpolated the bands from 336 irreducible k-points. The sums over the Fermi surface are at 300 K, without spin–orbit coupling. The plasma frequency is Drude's, unscreened. All electrons are taken to have one mean free path λ, which isn't calculated. Correlations that make electrons heavier are left out.", "These are the figures of the magnetic order that is given, and can change much with that order.", "The remaining notes are on the crystal's structure and ground state.", "r²SCAN can give a metal moments that are too large, or that the real one lacks, and can choose the wrong order."], "caution": "The crystal's structure or ground state is in some doubt; see the notes after the results.", "values": {"plasma_frequency_eV": 1.76, "rms_fermi_velocity_1e5_m_per_s": 3.0, "resistivity_times_mean_free_path_1e-16_ohm_m2": 50.8, "lowest_plasma_frequency_eV": 1.7, "highest_plasma_frequency_eV": 1.87, "resistivity_times_mean_free_path_along_best_axis_1e-16_ohm_m2": 48.4, "resistivity_times_mean_free_path_along_worst_axis_1e-16_ohm_m2": 52.2, "spin_polarisation_of_current_percent": -27}, "structure": {"cell": {"a": 6.79, "c": 3.461}, "sites": [["Ta", "3f", 0.4076, 0, 0], ["V", "3g", 0.7439, 0, 0.5], ["Ge", "1a", 0, 0, 0], ["Ge", "2d", "1/3", "2/3", 0.5]], "relaxed_in": "r²SCAN", "starting_structure": "a guess, made by putting other elements into another crystal's structure, and relaxing or resizing it with learned potentials"}, "ground_state": {"method": "r²SCAN", "program": "dft", "energy_above_hull_meV_per_atom": 43, "magnetic_order": "ferromagnetic"}, "notes_on_the_results": {"notes": ["The plasma frequency is 1.70 eV in the ab plane and 1.87 along c, with a root mean square of 1.76.", "The resistivity times λ is 52.2 × 10⁻¹⁶ Ω m² in the ab plane and 48.4 along c, with a harmonic mean of 50.8.", "The mean plasma frequency is 1.06 eV for the majority spin and 1.40 eV for the minority spin, which add in squares. In these sums the two spins have 0.06 and 0.15 states per eV and atom, with root-mean-square velocities of 3.44 and 2.81 × 10⁵ m/s. With one relaxation time, the current's spin polarisation is 27%, in favour of the minority spin.", "The remaining notes are on the crystal's structure and ground state.", "The crystal lies 43 meV per atom above another structure of this formula, one built by analogy with a form of TaFeGe, in space group Pnma."]}, "run_times": {"this_property": ["r²SCAN single point with band energies, 5 runs (9 atoms, 896 k-points, spin-polarised): from 25 s (bands at 140 k-points) to 68 s (bands at 320 k-points) on 16 vCPUs, summing to 3.2 min.", "BoltzTraP2, band interpolation and Boltzmann transport, 3 runs (9 atoms): from 4 s (10 bands, 64 irreducible k-points) to 7 s (11 bands, 336 irreducible k-points) on 4 vCPUs (Intel Xeon), summing to 15 s.", "Together these used 53 vCPU-minutes."]}}